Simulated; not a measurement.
{"material": "Fm-3m PbSe(100) on P6₃/mmc Zr₂N₂S(0001)", "family": "junctions of semiconductors and insulators", "design": {"substrate": "Zr2N2S", "film": "PbSe", "fit": 1}, "method": "One abrupt interface between two stoichiometric slabs in vacuum, at 0 K, with the film strained to the substrate. Indices are on the axes of each space group's standard setting. Each crystal was relaxed beforehand in r²SCAN+rVV10 in VASP. The learned potential PET-MAD ranked its faces and endings, and with D3 chose the arrangement, and but for magnetic metals and some other magnets set the film's thinning and inner displacements and each slab's far face, which DFT holds as they are. r²SCAN+rVV10 in our DFT code (PAW, 480 eV, dipole correction) relaxed up to 6 Å on each side of the interface, and the same atoms of each slab alone, for up to three pairs of endings. The values are those of the pair with the highest work of separation less the cost of its two cuts, which is the potential's less what the bare slabs gain in DFT. Band edges are those of the unstrained bulk crystals in HSE06, plus any spin–orbit shift, lined up by the atoms' potentials in each slab's middle, and followed to the interface along any field there. The spin–orbit shifts of PbSe are HSE06's own, on that build. They're how far the whole zone's edges move, against the mean potential, when the coupling is turned on. The spin–orbit shifts of Zr₂N₂S are from r²SCAN in VASP.", "check_against_measurements": {"summary": "The valence offsets were compared with published measurements on 103 pairs, whatever face was measured, and the conduction offsets on 40, many of them derived from measured gaps. They were 0.91 and 0.93 eV off (root mean square). Half of the valence offsets were within 0.38 eV, but 19 missed by over 1 eV, and the worst by 3.9 eV. Sorted afterwards, those with a face that is said to be made neutral by a partly filled plane, or with a warning of a field, did no better than predicting no change, and those with a gap of over 6 eV were about 1.2 eV off. The work and the dipole are unchecked. About a fifth of the library was added after this comparison: most of its magnets, ordered alloys and semimetals, every crystal of over 24 atoms, and those with Pr, Nd or a noble gas.", "properties": {"valence offset": {"bar": "missed, with a mean error in a change of 0.92 eV, against a bar of 0.35 and 1.76 for predicting no change", "least_change_taken_as_resolved": "0.95 eV"}, "conduction offset": {"bar": "missed, with a mean error in a change of 0.70 eV, against a bar of 0.35 and 1.42 for predicting no change", "least_change_taken_as_resolved": "0.95 eV"}}}, "known_limit": "Our DFT code often warns that a k-mesh, which is shifted off Γ, lacks the crystal's symmetry. For 107 bulk crystals with that warning, the HSE06 gaps were within 0.1 eV of VASP's. Its effect on the slabs is untested.", "warnings": ["Nothing tests how far the two crystals would react in time, or whether this interface could be grown. Other faces, endings or oxygen contents can give very different values."], "caution": "Some of these results are doubtful; see the notes after them.", "substrate": {"formula": "Zr2N2S", "space_group": "P6_3/mmc", "lattice_lengths_A": [3.612, 3.612, 12.842], "face": "(0001)", "cells_in_the_ending": 1, "outer_planes_before_relaxing": "N, Zr at 0.4 Å, S at 2.3 Å", "on_the_relaxed_bare_face": "each element's outermost atom lies at a depth of 0.0 Å for N, 0.5 Å for Zr and 2.4 Å for S", "hse06_gap_eV": 1.43, "r2scan_rvv10_gap_without_spin_orbit_coupling_eV": 0.88, "spin_orbit_coupling_included": true, "bare_ionisation_energy_eV": 5.73, "bare_electron_affinity_eV": 4.3}, "film": {"formula": "PbSe", "space_group": "Fm-3m", "lattice_lengths_A": [6.145, 6.145, 6.145], "face": "(100)", "cells_in_the_ending": 1, "outer_planes_before_relaxing": "PbSe, PbSe at 3.1 Å", "on_the_relaxed_bare_face": "each element's outermost atom lies at a depth of 0.0 Å for Se and 0.1 Å for Pb", "note": "The lattice lengths are the unstrained crystal's, and the bare levels the strained film's.", "hse06_gap_eV": 0.15, "r2scan_rvv10_gap_without_spin_orbit_coupling_eV": 0.57, "spin_orbit_coupling_included": true, "bare_ionisation_energy_eV": 4.51, "bare_electron_affinity_eV": 4.36}, "fit": "3 cells of PbSe(100) on 5 of Zr₂N₂S(0001), with [001] along [1-100], in 56.5 Å² and 148 atoms; the film is strained by +1.8% and −2.0% in the plane and +0.3% along its normal", "values": {"valence_offset_eV": 0.8, "conduction_offset_eV": -0.48, "work_of_separation_J_per_m2": 0.6, "shortest_distance_across_A": 2.71, "interface_dipole_eV": -0.42, "alignment": "straddling (type I), with the lower conduction edge in PbSe and the higher valence edge in PbSe"}, "standard_errors": {}, "definitions": {"valence_offset_eV": "The film's valence edge less the substrate's.", "conduction_offset_eV": "The film's conduction edge less the substrate's.", "work_of_separation_J_per_m2": "The energy to part the interface into two relaxed slabs, with the film still strained.", "shortest_distance_across_A": "The shortest distance between an atom of the substrate and one of the film.", "interface_dipole_eV": "How far joining raises the film's levels against the substrate's, from where a common vacuum level puts them."}, "search": ["the learned potential PET-MAD, with D3's dispersion, relaxed 32 placings, and has a work of separation of 0.69 J/m² for this one", "Zr₂N₂S ends, before relaxing and in one cell of its face, in N, Zr at 0.4 Å, S at 2.3 Å", "PbSe ends, before relaxing and in one cell of its face, in PbSe, PbSe at 3.1 Å"], "other_endings": [], "bonding": "shortest distance across 2.71 Å (Pb–N, the film's atom first); contacts within 1.17 times their covalent radii and 0.7 Å of both atoms' shortest: Se–Zr 3.5 per nm² at 2.97–3.04 Å, Pb–Zr 1.8 per nm² at 3.37 Å", "structure": {"cell_A": [[0.0, 6.256, 0.0], [-9.029, -3.128, 0.0], [0.0, 0.0, 61.44]], "symbols": "N Zr S Zr N N Zr S Zr N N Zr S Zr N N Zr S Zr N N Zr S Zr N N Zr S Zr N N Zr S Zr N N Zr S Zr N N Zr S Zr N N Zr S Zr N N Zr S Zr N N Zr S Zr N N Zr S Zr N N Zr S Zr N N Zr S Zr N N Zr S Zr N N Zr S Zr N N Zr S Zr N N Zr S Zr N N Zr S Zr N Pb Se Pb Se Pb Se Pb Se Pb Se Pb Se Pb Se Pb Se Pb Se Pb Se Pb Se Pb Se Pb Se Pb Se Pb Se Pb Se Pb Se Pb Se Pb Se Pb Se Pb Se Pb Se Pb Se Pb Se", "substrate_atoms": 100, "positions_from_the_learned_potential_A": [[-5.42, 1.05, 6.6], [-7.22, 2.09, 7.13], [-7.22, 0.0, 9.01], [-7.23, 2.09, 10.9], [-5.42, 1.04, 11.34], [-7.22, 2.09, 13.08], [-5.42, 1.04, 13.52], [-7.22, -0.0, 15.42], [-5.42, 1.04, 17.31], [-7.22, 2.09, 17.76], [-5.42, 1.04, 19.5], [-7.22, 2.09, 19.95], [-7.22, -0.0, 21.84], [-7.22, 2.09, 23.74], [-5.42, 1.04, 24.18], [-7.23, 2.08, 25.93], [-5.42, 1.05, 26.34], [-7.25, -0.01, 28.34], [-5.38, 1.04, 30.04], [-7.18, 2.03, 30.78], [-1.8, 1.05, 6.6], [-3.61, 2.09, 7.13], [-3.61, 0.0, 9.01], [-3.61, 2.09, 10.9], [-1.81, 1.04, 11.34], [-3.61, 2.09, 13.08], [-1.81, 1.04, 13.52], [-3.61, -0.0, 15.42], [-1.81, 1.04, 17.31], [-3.61, 2.09, 17.76], [-1.81, 1.04, 19.5], [-3.61, 2.09, 19.95], [-3.61, -0.0, 21.84], [-3.61, 2.09, 23.74], [-1.81, 1.04, 24.18], [-3.61, 2.09, 25.91], [-1.8, 1.05, 26.33], [-3.62, 0.0, 28.18], [-1.83, 1.04, 30.01], [-3.6, 2.11, 30.51], [-3.61, 4.18, 6.6], [-5.42, -1.04, 7.13], [-5.42, 3.13, 9.01], [-5.42, -1.04, 10.9], [-3.61, 4.17, 11.34], [-5.42, -1.04, 13.08], [-3.61, 4.17, 13.52], [-5.42, 3.13, 15.42], [-3.61, 4.17, 17.31], [-5.42, -1.04, 17.76], [-3.61, 4.17, 19.5], [-5.42, -1.04, 19.95], [-5.42, 3.13, 21.84], [-5.42, -1.04, 23.74], [-3.61, 4.17, 24.18], [-5.43, -1.04, 25.92], [-3.61, 4.18, 26.32], [-5.46, 3.13, 28.25], [-3.61, 4.17, 29.96], [-5.34, -1.02, 30.61], [-7.22, -2.08, 6.6], [-9.03, -1.04, 7.13], [-9.03, -3.13, 9.01], [-0.0, 2.09, 10.9], [-7.22, -2.09, 11.34], [0.0, 2.09, 13.08], [-7.22, -2.09, 13.52], [0.0, 0.0, 15.42], [-7.22, -2.09, 17.31], [0.0, 2.09, 17.76], [-7.22, -2.09, 19.5], [0.0, 2.09, 19.95], [0.0, 0.0, 21.84], [0.0, 2.09, 23.74], [-7.22, -2.09, 24.18], [-9.02, -1.05, 25.93], [-7.23, -2.09, 26.37], [-9.0, 3.11, 28.33], [-7.18, -2.07, 30.31], [-0.06, 2.04, 30.75], [-9.03, 1.05, 6.6], [-1.8, 5.22, 7.13], [-1.81, 3.13, 9.01], [-1.81, 5.21, 10.9], [0.0, 4.17, 11.34], [-1.81, 5.21, 13.08], [0.0, 4.17, 13.52], [-1.81, 3.13, 15.42], [0.0, 4.17, 17.31], [-1.81, 5.21, 17.76], [0.0, 4.17, 19.5], [-1.81, 5.21, 19.95], [-1.81, 3.13, 21.84], [-1.81, 5.21, 23.74], [0.0, 4.17, 24.18], [-1.8, 5.21, 25.92], [-9.02, 1.04, 26.36], [-1.77, 3.13, 28.24], [-0.04, 4.18, 30.28], [-1.88, 5.25, 30.58], [-6.72, -1.85, 54.82], [-6.72, 1.25, 54.84], [-6.72, 1.27, 51.94], [-6.72, -1.87, 51.93], [-6.72, -1.86, 48.74], [-6.72, 1.27, 48.74], [-6.72, 1.27, 45.66], [-6.72, -1.86, 45.66], [-6.72, -1.86, 42.58], [-6.72, 1.27, 42.58], [-6.72, 1.27, 39.49], [-6.72, -1.86, 39.49], [-6.75, -1.87, 36.4], [-6.72, 1.28, 36.46], [-6.75, 1.47, 33.3], [-6.76, -1.9, 33.32], [-3.71, 1.28, 54.82], [-3.71, 4.38, 54.84], [-3.71, 4.4, 51.94], [-3.71, 1.26, 51.93], [-3.71, 1.27, 48.74], [-3.71, 4.4, 48.74], [-3.71, 4.4, 45.66], [-3.71, 1.27, 45.66], [-3.71, 1.27, 42.58], [-3.71, 4.4, 42.58], [-3.71, 4.4, 39.49], [-3.71, 1.27, 39.49], [-3.71, 1.22, 36.32], [-3.71, 4.32, 36.29], [-3.71, 4.59, 33.34], [-3.72, 1.15, 33.49], [-0.7, 4.4, 54.82], [-0.7, 1.25, 54.84], [-0.7, 1.27, 51.94], [-0.7, 4.39, 51.93], [-0.7, 4.4, 48.74], [-0.7, 1.27, 48.74], [-0.7, 1.27, 45.66], [-0.7, 4.4, 45.66], [-0.7, 4.4, 42.58], [-0.7, 1.27, 42.58], [-0.7, 1.27, 39.49], [-0.7, 4.4, 39.49], [-0.66, 4.38, 36.37], [-0.69, 1.26, 36.43], [-0.64, 1.47, 33.29], [-0.65, 4.34, 33.34]], "relaxed_positions_A": [[-5.42, 1.05, 6.6], [-7.22, 2.09, 7.13], [-7.22, 0.0, 9.01], [-7.23, 2.09, 10.9], [-5.42, 1.04, 11.34], [-7.22, 2.09, 13.08], [-5.42, 1.04, 13.52], [-7.22, 0.0, 15.42], [-5.42, 1.04, 17.31], [-7.22, 2.09, 17.76], [-5.42, 1.04, 19.5], [-7.22, 2.09, 19.95], [-7.22, 0.0, 21.84], [-7.22, 2.09, 23.74], [-5.42, 1.04, 24.18], [-7.23, 2.08, 25.92], [-5.43, 1.04, 26.35], [-7.25, -0.02, 28.32], [-5.38, 1.05, 30.06], [-7.19, 2.03, 30.76], [-1.8, 1.05, 6.6], [-3.61, 2.09, 7.13], [-3.61, 0.0, 9.01], [-3.61, 2.09, 10.9], [-1.81, 1.04, 11.34], [-3.61, 2.09, 13.08], [-1.81, 1.04, 13.52], [-3.61, 0.0, 15.42], [-1.81, 1.04, 17.31], [-3.61, 2.09, 17.76], [-1.81, 1.04, 19.5], [-3.61, 2.09, 19.95], [-3.61, 0.0, 21.84], [-3.61, 2.09, 23.74], [-1.81, 1.04, 24.18], [-3.61, 2.09, 25.92], [-1.8, 1.04, 26.35], [-3.62, 0.02, 28.19], [-1.84, 1.05, 30.03], [-3.61, 2.13, 30.51], [-3.61, 4.18, 6.6], [-5.42, -1.04, 7.13], [-5.42, 3.13, 9.01], [-5.42, -1.04, 10.9], [-3.61, 4.17, 11.34], [-5.42, -1.04, 13.08], [-3.61, 4.17, 13.52], [-5.42, 3.13, 15.42], [-3.61, 4.17, 17.31], [-5.42, -1.04, 17.76], [-3.61, 4.17, 19.5], [-5.42, -1.04, 19.95], [-5.42, 3.13, 21.84], [-5.42, -1.04, 23.74], [-3.61, 4.17, 24.18], [-5.42, -1.04, 25.92], [-3.61, 4.17, 26.34], [-5.46, 3.14, 28.25], [-3.61, 4.19, 29.98], [-5.34, -1.0, 30.61], [-7.22, -2.08, 6.6], [-9.03, -1.04, 7.13], [-9.03, -3.13, 9.01], [-0.0, 2.09, 10.9], [-7.22, -2.09, 11.34], [0.0, 2.09, 13.08], [-7.22, -2.09, 13.52], [0.0, 0.0, 15.42], [-7.22, -2.09, 17.31], [0.0, 2.09, 17.76], [-7.22, -2.09, 19.5], [0.0, 2.09, 19.95], [0.0, 0.0, 21.84], [0.0, 2.09, 23.74], [-7.22, -2.09, 24.18], [-9.03, -1.04, 25.92], [-7.23, -2.09, 26.38], [-9.0, 3.11, 28.31], [-7.18, -2.08, 30.36], [-0.05, 2.04, 30.74], [-9.03, 1.05, 6.6], [-1.8, 5.22, 7.13], [-1.81, 3.13, 9.01], [-1.81, 5.21, 10.9], [0.0, 4.17, 11.34], [-1.81, 5.21, 13.08], [0.0, 4.17, 13.52], [-1.81, 3.13, 15.42], [0.0, 4.17, 17.31], [-1.81, 5.21, 17.76], [0.0, 4.17, 19.5], [-1.81, 5.21, 19.95], [-1.81, 3.13, 21.84], [-1.81, 5.21, 23.74], [0.0, 4.17, 24.18], [-1.8, 5.21, 25.92], [-9.02, 1.04, 26.38], [-1.77, 3.14, 28.24], [-0.05, 4.17, 30.33], [-1.88, 5.26, 30.59], [-6.71, -1.88, 54.82], [-6.71, 1.22, 54.85], [-6.71, 1.24, 51.95], [-6.71, -1.9, 51.94], [-6.71, -1.89, 48.74], [-6.71, 1.24, 48.74], [-6.71, 1.24, 45.66], [-6.71, -1.89, 45.66], [-6.71, -1.89, 42.58], [-6.71, 1.24, 42.58], [-6.71, 1.24, 39.5], [-6.71, -1.89, 39.5], [-6.72, -1.9, 36.43], [-6.72, 1.26, 36.44], [-6.73, 1.42, 33.37], [-6.76, -1.94, 33.3], [-3.7, 1.25, 54.82], [-3.7, 4.35, 54.85], [-3.7, 4.37, 51.95], [-3.7, 1.23, 51.94], [-3.7, 1.24, 48.74], [-3.7, 4.37, 48.74], [-3.7, 4.37, 45.66], [-3.7, 1.24, 45.66], [-3.7, 1.24, 42.58], [-3.7, 4.37, 42.58], [-3.7, 4.37, 39.5], [-3.7, 1.24, 39.5], [-3.7, 1.21, 36.36], [-3.7, 4.29, 36.26], [-3.7, 4.57, 33.33], [-3.71, 1.12, 33.49], [-0.69, 4.37, 54.82], [-0.69, 1.22, 54.85], [-0.69, 1.24, 51.95], [-0.69, 4.36, 51.94], [-0.69, 4.37, 48.74], [-0.69, 1.24, 48.74], [-0.69, 1.24, 45.66], [-0.69, 4.37, 45.66], [-0.69, 4.37, 42.58], [-0.69, 1.24, 42.58], [-0.69, 1.24, 39.5], [-0.69, 4.37, 39.5], [-0.67, 4.35, 36.41], [-0.67, 1.24, 36.41], [-0.66, 1.41, 33.36], [-0.63, 4.29, 33.32]], "largest_force_eV_per_A": 0.033}, "notes_on_the_results": {"warnings": ["Spin–orbit coupling may close or invert PbSe's gap, so its edges may be out by a few tenths of an eV.", "The comparison with measurements had no search of the whole zone, and took every spin–orbit shift from r²SCAN, so it doesn't test how the edges of PbSe are found here."]}, "run_times": ["structure search with the learned potential PET-MAD and D3 (148 atoms): 177 s on 16 vCPUs (Intel Xeon).", "r²SCAN+rVV10 potentials and edges of a bulk crystal in our DFT code, 2 runs (2 to 10 atoms): 4 to 8 s each on 16 vCPUs (AMD EPYC).", "HSE06 band edges of a bulk crystal in our DFT code, 2 runs (2 to 10 atoms): 6 to 9 s each on 16 vCPUs (AMD EPYC).", "r²SCAN+rVV10 relaxation of a slab in our DFT code, 3 runs (48 to 148 atoms): 79 to 792 s each on 16 vCPUs (AMD EPYC, Intel Xeon).", "r²SCAN+rVV10 single point of a slab in our DFT code, 3 runs (48 to 148 atoms): 59 to 330 s each on 16 vCPUs (AMD EPYC).", "HSE06 band edges of Zr₂N₂S, at listed points and over the zone, in our DFT code (10 atoms): 14 s on 16 vCPUs (AMD EPYC).", "HSE06 band edges of PbSe, at listed points and over the zone, in our DFT code (2 atoms): 9 s on 16 vCPUs (Intel Xeon).", "HSE06 band edges of PbSe over the zone, without and with spin–orbit coupling, each started from r²SCAN, in our DFT code (2 atoms): 41 s on 16 vCPUs (Intel Xeon)."]}